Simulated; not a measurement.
{"material": "P6₃/mmc InGaO₃(10-12) on P2₁/c Ba₃As₁₄(001)", "family": "junctions of semiconductors and insulators", "design": {"substrate": "Ba3As14", "film": "InGaO3", "fit": 1}, "method": "One abrupt interface between two stoichiometric slabs in vacuum, at 0 K, with the film strained to the substrate. Indices are on the axes of each space group's standard setting. Each crystal was relaxed beforehand in r²SCAN+rVV10 in VASP. The learned potential PET-MAD ranked its faces and endings, and with D3 chose the arrangement, and but for magnetic metals and some other magnets set the film's thinning and inner displacements and each slab's far face, which DFT holds as they are. r²SCAN+rVV10 in our DFT code (PAW, 480 eV, dipole correction) relaxed up to 6 Å on each side of the interface, and the same atoms of each slab alone, for up to three pairs of endings. The values are those of the pair with the highest work of separation less the cost of its two cuts, which is the potential's less what the bare slabs gain in DFT. Band edges are those of the unstrained bulk crystals in HSE06, plus any spin–orbit shift from r²SCAN in VASP, lined up by the atoms' potentials in each slab's middle, and followed to the interface along any field there.", "check_against_measurements": {"summary": "The valence offsets were compared with published measurements on 103 pairs, whatever face was measured, and the conduction offsets on 40, many of them derived from measured gaps. They were 0.91 and 0.93 eV off (root mean square). Half of the valence offsets were within 0.38 eV, but 19 missed by over 1 eV, and the worst by 3.9 eV. Sorted afterwards, those with a face that is said to be made neutral by a partly filled plane, or with a warning of a field, did no better than predicting no change, and those with a gap of over 6 eV were about 1.2 eV off. The work and the dipole are unchecked. About a fifth of the library was added after this comparison: most of its magnets, ordered alloys and semimetals, every crystal of over 24 atoms, and those with Pr, Nd or a noble gas.", "properties": {"valence offset": {"bar": "missed, with a mean error in a change of 0.92 eV, against a bar of 0.35 and 1.76 for predicting no change", "least_change_taken_as_resolved": "0.95 eV"}, "conduction offset": {"bar": "missed, with a mean error in a change of 0.70 eV, against a bar of 0.35 and 1.42 for predicting no change", "least_change_taken_as_resolved": "0.95 eV"}}}, "warnings": ["Only those faces of Ba₃As₁₄ that have small cells were tried, so it may have one of lower energy.", "Nothing tests how far the two crystals would react in time, or whether this interface could be grown. Other faces, endings or oxygen contents can give very different values."], "caution": "Some of these results are doubtful; see the notes after them.", "substrate": {"formula": "Ba3As14", "space_group": "P2_1/c", "lattice_lengths_A": [6.878, 13.681, 12.175], "face": "(001)", "cells_in_the_ending": 1, "outer_planes_before_relaxing": "As₂, As₂ at 0.5 Å, As at 1.5 Å, BaAs at 2.4 Å (the cut goes through a plane of BaAs₃, and leaves it partly filled, with As₂)", "on_the_relaxed_bare_face": "each element's outermost atom lies at a depth of 0.0 Å for As and 2.5 Å for Ba", "hse06_gap_eV": 1.76, "r2scan_rvv10_gap_without_spin_orbit_coupling_eV": 1.4, "spin_orbit_coupling_included": true, "bare_ionisation_energy_eV": 6.01, "bare_electron_affinity_eV": 4.26}, "film": {"formula": "InGaO3", "space_group": "P6_3/mmc", "lattice_lengths_A": [3.322, 3.322, 12.027], "face": "(10-12)", "cells_in_the_ending": 1, "outer_planes_before_relaxing": "O₂, GaO at 0.9 Å, In₂ at 1.3 Å, GaO at 1.7 Å (the cut goes through a plane of O₄, and leaves it partly filled, with O₂)", "on_the_relaxed_bare_face": "each element's outermost atom lies at a depth of 0.0 Å for O, 1.0 Å for In and 1.1 Å for Ga", "note": "The lattice lengths are the unstrained crystal's, and the bare levels the strained film's.", "hse06_gap_eV": 3.3, "r2scan_rvv10_gap_without_spin_orbit_coupling_eV": 2.19, "spin_orbit_coupling_included": true, "bare_ionisation_energy_eV": 8.81, "bare_electron_affinity_eV": 5.51}, "fit": "2 cells of InGaO₃(10-12) on 1 of Ba₃As₁₄(001), with [1-210] along [100], in 94.1 Å² and 225 atoms; the film is strained by +3.5% and +2.6% in the plane and −2.7% along its normal", "values": {"valence_offset_eV": -2.52, "conduction_offset_eV": -0.98, "work_of_separation_J_per_m2": 0.72, "shortest_distance_across_A": 1.82, "interface_dipole_eV": 0.27, "alignment": "staggered (type II), with the lower conduction edge in InGaO₃ and the higher valence edge in Ba₃As₁₄"}, "standard_errors": {}, "definitions": {"valence_offset_eV": "The film's valence edge less the substrate's.", "conduction_offset_eV": "The film's conduction edge less the substrate's.", "work_of_separation_J_per_m2": "The energy to part the interface into two relaxed slabs, with the film still strained.", "shortest_distance_across_A": "The shortest distance between an atom of the substrate and one of the film.", "interface_dipole_eV": "How far joining raises the film's levels against the substrate's, from where a common vacuum level puts them."}, "search": ["the learned potential PET-MAD, with D3's dispersion, relaxed 32 placings, and has a work of separation of 0.89 J/m² for this one", "Ba₃As₁₄ ends, before relaxing and in one cell of its face, in As₂, As₂ at 0.5 Å, As at 1.5 Å, BaAs at 2.4 Å (the cut goes through a plane of BaAs₃, and leaves it partly filled, with As₂)", "InGaO₃ ends, before relaxing and in one cell of its face, in O₂, GaO at 0.9 Å, In₂ at 1.3 Å, GaO at 1.7 Å (the cut goes through a plane of O₄, and leaves it partly filled, with O₂)"], "other_endings": [], "bonding": "shortest distance across 1.82 Å (O–As, the film's atom first); contacts within 1.17 times their covalent radii and 0.7 Å of both atoms' shortest: O–As 1.1 per nm² at 1.82 Å, O–Ba 2.1 per nm² at 2.42–2.91 Å, Ga–As 2.1 per nm² at 2.51–2.56 Å", "structure": {"cell_A": [[6.878, 0.0, 0.0], [0.0, 13.681, 0.0], [0.0, 0.0, 60.48]], "symbols": "As As As As As Ba As As Ba As As Ba As As As As As As As As As As Ba As As Ba As As Ba As As As As As As As As As As Ba As As Ba As As Ba As As As As As As As As As As Ba As As Ba As As Ba As As As As As As As As As As Ba As As Ba As As Ba As As As As As O O Ga O In In O Ga O O O O Ga O In In O Ga O O O O Ga O In In O Ga O O O O Ga O In In O Ga O O O O Ga O In In O Ga O O O O Ga O In In O Ga O O O O Ga O In In O Ga O O O O Ga O In In O Ga O O O O Ga O In In O Ga O O O O Ga O In In O Ga O O O O Ga O In In O Ga O O O O Ga O In In O Ga O O O O Ga O In In O Ga O O O O Ga O In In O Ga O O", "substrate_atoms": 85, "positions_from_the_learned_potential_A": [[4.5, 4.13, 7.82], [2.94, 2.39, 7.57], [6.38, 0.87, 8.18], [4.13, 0.27, 7.89], [6.06, 3.02, 9.27], [2.2, 4.53, 10.14], [2.97, 1.21, 9.86], [4.57, 2.4, 11.13], [0.15, 0.08, 11.31], [2.19, 11.07, 11.61], [3.77, 12.56, 12.59], [4.75, 9.08, 12.93], [0.85, 3.05, 12.72], [6.14, 4.86, 12.75], [2.92, 6.11, 13.11], [0.65, 6.89, 13.19], [0.81, 10.69, 13.57], [2.56, 3.9, 14.17], [2.63, 0.05, 14.51], [0.4, 12.86, 14.61], [4.06, 11.73, 14.99], [2.52, 9.88, 15.06], [5.49, 2.14, 15.1], [6.44, 5.76, 15.1], [1.14, 4.29, 16.12], [3.39, 6.84, 16.38], [5.64, 9.39, 16.64], [0.34, 7.92, 17.66], [1.29, 11.55, 17.67], [4.27, 3.81, 17.7], [2.72, 1.95, 17.78], [6.39, 0.82, 18.15], [4.15, 13.63, 18.25], [4.25, 9.83, 18.6], [5.99, 2.99, 19.2], [6.09, 6.79, 19.54], [3.85, 7.66, 19.65], [0.64, 8.79, 20.02], [5.97, 10.65, 20.1], [2.07, 4.7, 20.13], [3.02, 1.08, 20.14], [4.59, 2.55, 21.16], [6.85, 0.0, 21.41], [2.22, 11.13, 21.67], [3.8, 12.6, 22.69], [4.74, 8.98, 22.7], [0.84, 3.04, 22.73], [6.18, 4.89, 22.81], [2.96, 6.02, 23.18], [0.73, 6.89, 23.29], [0.82, 10.69, 23.63], [2.57, 3.85, 24.23], [2.67, 0.05, 24.58], [0.43, 12.86, 24.68], [4.09, 11.73, 25.05], [2.55, 9.88, 25.13], [5.53, 2.14, 25.16], [6.47, 5.76, 25.17], [1.17, 4.29, 26.19], [3.42, 6.84, 26.45], [5.68, 9.39, 26.71], [0.37, 7.92, 27.73], [1.32, 11.55, 27.73], [4.3, 3.81, 27.77], [2.75, 1.95, 27.84], [6.42, 0.82, 28.22], [4.14, 0.02, 28.5], [4.25, 9.74, 28.69], [6.06, 3.04, 29.21], [6.11, 6.72, 29.58], [3.88, 7.53, 29.72], [0.63, 8.75, 30.08], [5.9, 10.52, 30.25], [2.08, 4.7, 29.88], [3.07, 1.34, 30.34], [4.73, 2.82, 31.24], [6.8, 0.09, 31.44], [2.16, 11.34, 31.05], [3.79, 12.76, 32.07], [5.85, 7.57, 33.32], [1.0, 10.5, 33.03], [2.74, 13.67, 34.05], [0.61, 12.54, 34.36], [4.37, 11.8, 34.35], [3.17, 9.74, 33.7], [2.7, 2.69, 52.91], [2.76, 6.79, 52.44], [1.04, 7.01, 51.87], [1.03, 11.54, 52.09], [0.99, 3.05, 51.89], [2.76, 10.34, 51.48], [1.04, 8.89, 51.31], [1.03, 13.09, 51.04], [1.03, 1.17, 50.52], [1.05, 5.88, 50.31], [2.75, 12.58, 50.35], [2.77, 3.64, 50.38], [2.76, 5.43, 49.58], [2.76, 10.09, 49.36], [2.75, 1.92, 49.16], [1.04, 8.69, 49.1], [2.76, 7.34, 48.77], [2.76, 11.93, 48.58], [2.76, 0.08, 47.9], [2.76, 4.62, 47.8], [1.04, 11.56, 47.86], [4.48, 2.4, 47.88], [4.48, 4.24, 46.99], [1.04, 8.84, 46.97], [1.04, 0.62, 46.6], [2.76, 7.46, 46.6], [4.48, 6.09, 46.24], [1.04, 10.68, 46.2], [1.04, 12.49, 45.37], [1.04, 3.38, 45.27], [2.76, 10.27, 45.39], [2.76, 1.16, 45.3], [2.76, 2.96, 44.46], [2.76, 7.56, 44.44], [2.76, 13.03, 44.07], [1.04, 6.18, 44.08], [2.76, 4.82, 43.71], [2.76, 9.41, 43.68], [2.76, 11.22, 42.84], [2.76, 2.1, 42.75], [1.04, 9.0, 42.87], [4.48, 13.56, 42.78], [4.48, 1.69, 41.94], [1.04, 6.29, 41.92], [1.04, 11.75, 41.54], [2.76, 4.91, 41.55], [4.48, 3.54, 41.18], [1.04, 8.14, 41.15], [1.04, 9.96, 40.26], [1.05, 0.84, 40.22], [2.76, 7.72, 40.33], [2.76, 12.3, 40.23], [2.75, 0.41, 39.47], [2.76, 5.05, 39.29], [2.75, 10.52, 39.01], [1.04, 3.61, 39.06], [2.76, 2.27, 38.7], [2.74, 6.88, 38.62], [2.74, 8.7, 37.86], [2.74, 13.32, 37.68], [1.01, 6.66, 37.66], [4.48, 11.04, 37.58], [4.49, 12.86, 36.96], [1.01, 3.66, 36.83], [0.99, 9.05, 36.59], [2.78, 2.07, 36.59], [4.56, 0.96, 36.21], [1.03, 5.42, 36.19], [2.76, 5.68, 35.53], [2.8, 9.03, 35.33], [6.14, 2.69, 52.91], [6.2, 6.79, 52.44], [4.48, 7.01, 51.87], [4.47, 11.54, 52.09], [4.42, 3.05, 51.89], [6.19, 10.34, 51.48], [4.48, 8.89, 51.31], [4.47, 13.09, 51.04], [4.47, 1.17, 50.52], [4.48, 5.88, 50.31], [6.19, 12.58, 50.35], [6.21, 3.64, 50.38], [6.2, 5.43, 49.58], [6.2, 10.09, 49.36], [6.19, 1.92, 49.16], [4.48, 8.69, 49.1], [6.2, 7.34, 48.77], [6.2, 11.93, 48.58], [6.2, 0.08, 47.9], [6.2, 4.62, 47.8], [4.48, 11.56, 47.86], [1.04, 2.4, 47.88], [1.04, 4.24, 46.99], [4.48, 8.84, 46.97], [4.48, 0.62, 46.6], [6.2, 7.46, 46.6], [1.04, 6.09, 46.24], [4.48, 10.68, 46.2], [4.48, 12.49, 45.37], [4.48, 3.38, 45.27], [6.2, 10.27, 45.39], [6.2, 1.16, 45.3], [6.2, 2.96, 44.46], [6.2, 7.56, 44.44], [6.2, 13.03, 44.07], [4.48, 6.18, 44.08], [6.2, 4.82, 43.71], [6.2, 9.41, 43.68], [6.2, 11.22, 42.84], [6.2, 2.1, 42.75], [4.48, 9.0, 42.87], [1.04, 13.56, 42.78], [1.04, 1.69, 41.94], [4.48, 6.29, 41.92], [4.48, 11.75, 41.54], [6.2, 4.91, 41.55], [1.04, 3.54, 41.18], [4.48, 8.14, 41.15], [4.48, 9.96, 40.25], [4.47, 0.84, 40.21], [6.2, 7.7, 40.38], [6.2, 12.32, 40.27], [6.2, 0.42, 39.48], [6.19, 5.04, 39.31], [6.21, 10.57, 39.03], [4.48, 3.6, 39.06], [6.2, 2.27, 38.74], [6.2, 6.88, 38.66], [6.22, 8.73, 37.96], [6.22, 13.26, 37.76], [4.5, 6.67, 37.67], [1.05, 11.02, 37.59], [1.01, 12.83, 36.86], [4.5, 3.62, 36.82], [4.53, 8.99, 36.67], [6.22, 2.16, 36.63], [1.02, 1.03, 36.18], [4.47, 5.4, 36.21], [6.18, 5.7, 35.39], [6.16, 8.93, 35.29]], "relaxed_positions_A": [[4.5, 4.13, 7.82], [2.94, 2.39, 7.57], [6.38, 0.87, 8.18], [4.13, 0.27, 7.89], [6.06, 3.02, 9.27], [2.2, 4.53, 10.14], [2.97, 1.21, 9.86], [4.57, 2.4, 11.13], [0.15, 0.08, 11.31], [2.19, 11.07, 11.61], [3.77, 12.56, 12.59], [4.75, 9.08, 12.93], [0.85, 3.05, 12.72], [6.14, 4.86, 12.75], [2.92, 6.11, 13.11], [0.65, 6.89, 13.19], [0.81, 10.69, 13.57], [2.56, 3.9, 14.17], [2.63, 0.05, 14.51], [0.4, 12.86, 14.61], [4.06, 11.73, 14.99], [2.52, 9.88, 15.06], [5.49, 2.14, 15.1], [6.44, 5.76, 15.1], [1.14, 4.29, 16.12], [3.39, 6.84, 16.38], [5.64, 9.39, 16.64], [0.34, 7.92, 17.66], [1.29, 11.55, 17.67], [4.27, 3.81, 17.7], [2.72, 1.95, 17.78], [6.39, 0.82, 18.15], [4.15, 13.63, 18.25], [4.25, 9.83, 18.6], [5.99, 2.99, 19.2], [6.09, 6.79, 19.54], [3.85, 7.66, 19.65], [0.64, 8.79, 20.02], [5.97, 10.65, 20.1], [2.07, 4.7, 20.13], [3.02, 1.08, 20.14], [4.59, 2.55, 21.16], [6.85, 0.0, 21.41], [2.22, 11.13, 21.67], [3.8, 12.6, 22.69], [4.74, 8.98, 22.7], [0.84, 3.04, 22.73], [6.18, 4.89, 22.81], [2.96, 6.02, 23.18], [0.73, 6.89, 23.29], [0.82, 10.69, 23.63], [2.57, 3.85, 24.23], [2.67, 0.05, 24.58], [0.43, 12.86, 24.68], [4.09, 11.73, 25.05], [2.55, 9.88, 25.13], [5.53, 2.14, 25.16], [6.47, 5.76, 25.17], [1.17, 4.29, 26.19], [3.42, 6.84, 26.45], [5.68, 9.39, 26.71], [0.37, 7.92, 27.73], [1.32, 11.55, 27.73], [4.3, 3.81, 27.77], [2.75, 1.95, 27.84], [6.42, 0.82, 28.22], [4.15, 0.04, 28.47], [4.25, 9.7, 28.72], [6.08, 3.01, 29.18], [6.12, 6.66, 29.55], [3.89, 7.49, 29.74], [0.65, 8.72, 30.08], [5.89, 10.45, 30.32], [2.12, 4.59, 29.93], [3.18, 1.15, 30.44], [4.8, 2.75, 31.24], [6.75, 0.0, 31.49], [2.11, 11.31, 31.05], [3.7, 12.81, 31.96], [5.98, 7.76, 33.38], [1.21, 10.56, 33.17], [2.96, 13.7, 34.06], [0.83, 12.62, 34.47], [4.62, 12.02, 34.64], [3.44, 9.96, 33.92], [2.75, 2.67, 53.03], [2.82, 6.77, 52.57], [1.1, 6.99, 52.0], [1.09, 11.52, 52.22], [1.04, 3.03, 52.02], [2.81, 10.32, 51.61], [1.09, 8.87, 51.44], [1.09, 13.07, 51.17], [1.08, 1.15, 50.65], [1.1, 5.86, 50.43], [2.81, 12.56, 50.48], [2.82, 3.62, 50.51], [2.82, 5.41, 49.7], [2.81, 10.08, 49.48], [2.81, 1.9, 49.29], [1.09, 8.67, 49.23], [2.81, 7.32, 48.9], [2.81, 11.91, 48.7], [2.81, 0.06, 48.02], [2.81, 4.6, 47.92], [1.09, 11.55, 47.99], [4.53, 2.38, 48.01], [4.53, 4.22, 47.12], [1.09, 8.82, 47.09], [1.09, 0.6, 46.72], [2.81, 7.44, 46.73], [4.53, 6.07, 46.36], [1.09, 10.66, 46.33], [1.09, 12.47, 45.49], [1.09, 3.36, 45.4], [2.81, 10.25, 45.52], [2.81, 1.14, 45.43], [2.81, 2.95, 44.59], [2.81, 7.54, 44.57], [2.81, 13.01, 44.2], [1.09, 6.17, 44.2], [2.81, 4.8, 43.83], [2.81, 9.39, 43.8], [2.81, 11.2, 42.97], [2.81, 2.08, 42.87], [1.09, 8.98, 42.99], [4.53, 13.54, 42.9], [4.53, 1.67, 42.06], [1.09, 6.27, 42.04], [1.09, 11.73, 41.67], [2.81, 4.89, 41.68], [4.53, 3.52, 41.31], [1.09, 8.12, 41.27], [1.1, 9.94, 40.41], [1.1, 0.82, 40.36], [2.81, 7.7, 40.48], [2.81, 12.3, 40.39], [2.81, 0.4, 39.57], [2.82, 5.04, 39.45], [2.81, 10.52, 39.14], [1.09, 3.61, 39.15], [2.81, 2.27, 38.81], [2.79, 6.87, 38.74], [2.76, 8.68, 37.99], [2.81, 13.25, 37.85], [1.07, 6.58, 37.85], [4.54, 10.96, 37.82], [4.53, 12.8, 37.02], [1.06, 3.69, 36.93], [1.07, 9.1, 36.69], [2.83, 2.15, 36.67], [4.57, 1.01, 36.37], [1.08, 5.46, 36.3], [2.81, 5.75, 35.64], [2.93, 9.14, 35.47], [6.19, 2.67, 53.03], [6.26, 6.77, 52.57], [4.54, 6.99, 52.0], [4.53, 11.52, 52.22], [4.48, 3.03, 52.02], [6.25, 10.32, 51.61], [4.53, 8.87, 51.44], [4.53, 13.07, 51.17], [4.52, 1.15, 50.65], [4.54, 5.86, 50.43], [6.24, 12.56, 50.48], [6.26, 3.62, 50.51], [6.26, 5.41, 49.7], [6.25, 10.08, 49.48], [6.25, 1.9, 49.29], [4.53, 8.67, 49.23], [6.25, 7.32, 48.9], [6.25, 11.91, 48.7], [6.25, 0.06, 48.02], [6.25, 4.6, 47.92], [4.53, 11.55, 47.99], [1.09, 2.38, 48.01], [1.09, 4.22, 47.12], [4.53, 8.82, 47.09], [4.53, 0.6, 46.72], [6.25, 7.44, 46.73], [1.09, 6.07, 46.36], [4.53, 10.66, 46.33], [4.53, 12.47, 45.49], [4.53, 3.36, 45.4], [6.25, 10.25, 45.52], [6.25, 1.14, 45.43], [6.25, 2.95, 44.59], [6.25, 7.54, 44.57], [6.25, 13.01, 44.2], [4.53, 6.17, 44.2], [6.25, 4.8, 43.83], [6.25, 9.39, 43.8], [6.25, 11.2, 42.97], [6.25, 2.08, 42.87], [4.53, 8.98, 42.99], [1.09, 13.54, 42.9], [1.09, 1.67, 42.06], [4.53, 6.27, 42.04], [4.53, 11.73, 41.67], [6.25, 4.89, 41.68], [1.09, 3.52, 41.31], [4.53, 8.12, 41.27], [4.53, 9.93, 40.42], [4.53, 0.83, 40.35], [6.25, 7.68, 40.52], [6.25, 12.31, 40.42], [6.25, 0.41, 39.58], [6.24, 5.03, 39.47], [6.26, 10.56, 39.15], [4.53, 3.59, 39.16], [6.26, 2.27, 38.85], [6.27, 6.87, 38.79], [6.32, 8.7, 38.1], [6.26, 13.22, 37.89], [4.55, 6.68, 37.82], [1.1, 11.02, 37.73], [1.08, 12.85, 37.0], [4.56, 3.7, 36.95], [4.6, 8.97, 36.84], [6.26, 2.18, 36.71], [1.09, 1.03, 36.35], [4.52, 5.46, 36.31], [6.23, 5.82, 35.53], [6.24, 9.0, 35.44]], "largest_force_eV_per_A": 0.099}, "notes_on_the_results": {"warnings": ["The slab of Ba₃As₁₄ carries a field, by which its levels are put 0.15 eV higher at the interface than in its middle. The values are less sure for that.", "Alone, the slab of Ba₃As₁₄ has states deep in its gap, as a face that isn't fully reconstructed does. Its bare levels, the dipole and the work may therefore be far from a real surface's, and so may the line-up where the crystals hardly bond.", "The slab of InGaO₃ carries a field, by which its levels are put 0.21 eV lower at the interface than in its middle. The values are less sure for that.", "Alone, the slab of InGaO₃ has states deep in its gap, as a face that isn't fully reconstructed does. Its bare levels, the dipole and the work may therefore be far from a real surface's, and so may the line-up where the crystals hardly bond.", "The joined cell has next to no gap in r²SCAN, so the offsets depend on how the states there are filled.", "The joined cell has rearranged, moving an atom of Ba in Ba₃As₁₄ by 1.8 Å, and another search could end elsewhere."]}, "run_times": ["structure search with the learned potential PET-MAD and D3 (225 atoms): 612 s on 16 vCPUs (AMD EPYC).", "r²SCAN+rVV10 potentials and edges of a bulk crystal in our DFT code, 2 runs (10 to 34 atoms): 6 to 16 s each on 16 vCPUs (AMD EPYC).", "HSE06 band edges of a bulk crystal in our DFT code (34 atoms): 66 s on 60 vCPUs (Intel Xeon).", "HSE06 band edges of a bulk crystal in our DFT code (10 atoms): 8 s on 16 vCPUs (AMD EPYC).", "r²SCAN+rVV10 relaxation of a slab in our DFT code, 3 runs (85 to 225 atoms): 64 to 1,665 s each on 16 vCPUs (AMD EPYC).", "r²SCAN+rVV10 single point of a slab in our DFT code, 3 runs (85 to 225 atoms): 60 to 388 s each on 16 vCPUs (AMD EPYC)."]}